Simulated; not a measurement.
{"property": "how strain changes a point defect's energies", "host": "zinc-blende GaAs", "formula": "GaAs", "defect": "Be on a site of Ga", "symbol": "Be_Ga", "method": "Plane-wave PAW DFT, in a supercell of 256 sites with one k-point away from Γ, Gaussian smearing of 0.01 eV and no symmetry, at 0 K and without vibrations, dispersion or spin–orbit coupling. Each charge starts from its own lowest site, structure and spin, which a search of many sites, rebonded shapes and random moves had found in r²SCAN and HSE06, without strain and with an older build. HSE06 relaxed the atoms to 0.005 eV/Å without strain, and to 0.01 at each strain of the series. DD-r²SCAN and r²SCAN each moved the atoms again, without strain. Each method has its own lattice and elastic constants, and its cutoff's middle is 390 eV in HSE06, 450 eV in DD-r²SCAN and 450 eV in r²SCAN. DD-r²SCAN is a dielectric-dependent global hybrid on r²SCAN, whose 8.6% of exact exchange is the inverse of r²SCAN's optical permittivity. G₀W₀ gives only the slope of the host's gap, on r²SCAN's orbitals and lattice and among 6×6×6 k-points, and warned that its gap or screening isn't converged. Each relaxed cell was searched for lower electronic states. A strained one starts from the unstrained structure and magnetic order, so another form may come lower under strain. Dipoles come from the stress less the perfect supercell's, averaged over the defect's own symmetry. Charged formation energies have Kumagai and Oba's correction, with r²SCAN's static permittivity and its slope in the strain. Their dipoles take the band edge's own slope, in place of the program's estimated offset.", "known_error": "Against measurements, and as a share of their mean size, HSE06 missed the volumes of 12 dopants in Si, Ge, GaAs and diamond by 20% on average, the pressure shifts of 16 levels in Si, Ge, GaAs and InP by 19%, and the traceless dipoles of 6 defects in Si and diamond by 26%, with every clear sign right. Most of those levels' shifts are largely the band's own. No other host was checked, and so no oxide or nitride.", "definitions": "Strain and stress are positive in tension. The conventional cell's a lies along x and its b in the plane of x and y, and tensors are listed as xx, yy, zz, yz, xz and xy. The elastic dipole is minus the formation energy's slope in the strain, with the atoms' chemical potentials fixed. The relaxation volume is that energy's slope in the pressure, where 1 Å³ is 6.24 meV/GPa. It's the crystal's change of volume at a fixed number of sites. An atom's listed neighbours are only its nearest, and may leave out bonds that are over about a tenth longer. A charged defect's values depend on where its electrons go, and have the Fermi level tied to the valence band's top unless they name the conduction band. Where a strain splits either edge, dipoles and slopes take its mean, while the series takes the highest valence state and the lowest conduction one. Under biaxial strain the crystal is a film on the named plane with a free face, and under uniaxial stress a bar along the named direction with free sides, both by linear elasticity.", "notes": [], "host_crystal": {"space_group": "F-43m", "a_b_c_Å": {"HSE06": [5.684, 5.684, 5.684], "DD-r²SCAN": [5.658, 5.658, 5.658], "r²SCAN": [5.668, 5.668, 5.668]}, "volume_per_atom_Å3": {"HSE06": 22.95, "DD-r²SCAN": 22.64, "r²SCAN": 22.76}, "bulk_modulus_GPa": {"HSE06": 72, "DD-r²SCAN": 75, "r²SCAN": 72}, "elastic_constants_in_HSE06_GPa": {"C11": 117, "C12": 50, "C44": 60}, "band_gap_eV": {"HSE06": 1.28, "DD-r²SCAN": 1.4, "r²SCAN": 0.96}, "gap_under_pressure_meV_per_GPa": {"HSE06": 117.0, "DD-r²SCAN": 113.9, "r²SCAN": 110.7, "G₀W₀": 123.9}, "dipole_to_add_per_unit_charge_for_the_conduction_band_in_HSE06_eV": [8.4, 8.4, 8.4, 0.0, 0.0, 0.0]}, "states": [{"charge": -1, "net_spin_μB": 0, "structure_in_HSE06": {"point_group_within_0.04_Å": "-43m", "in_words": "One Be has 4 As at 2.29 Å, and lies on a site of Ga, which in the perfect crystal has 4 neighbours at a mean 2.46 Å.", "nearest_atoms_Å": ["Be 0.00 0.00 0.00", "As -1.32 -1.32 -1.32", "As 1.32 1.32 -1.32", "As 1.32 -1.32 1.32", "As -1.32 1.32 1.32"]}, "Bader_charges_and_volumes_in_HSE06": "Be +1.55 e and 2.9 Å³; the perfect host's As -0.82 e and 29.4 Å³; the perfect host's Ga +0.82 e and 16.5 Å³", "elastic_dipole_eV": {"HSE06": [-6.0, -6.0, -6.0, 0.0, 0.0, 0.0], "DD-r²SCAN": [-5.8, -5.8, -5.8, 0.0, 0.0, 0.0], "r²SCAN": [-5.8, -5.8, -5.8, 0.0, 0.0, 0.0]}, "relaxation_volume_Å3": {"HSE06": -13.3, "DD-r²SCAN": -12.4, "r²SCAN": -12.8}, "relaxation_volume_with_the_Fermi_level_at_the_conduction_band_Å3": {"HSE06": -32.1, "DD-r²SCAN": -30.6, "r²SCAN": -30.5}, "slopes_of_the_formation_energy": {"meV_per_%_of_biaxial_strain": {"(0 0 1)": {"HSE06": 69, "DD-r²SCAN": 66, "r²SCAN": 66}}, "meV_per_%_of_strain_under_uniaxial_stress": {"[1 1 0]": {"HSE06": 34, "DD-r²SCAN": 33, "r²SCAN": 33}}}}], "agreement_of_the_methods": "Each of the defect's volumes and slopes has 3 methods. Of the 4 that aren't close to zero, they agree on every sign, and their range is a median 4% of the largest size.", "series_in_HSE06": {"hydrostatic_pressure": {"volume_change_%": [-1.5, 0.0, 1.5], "pressure_GPa": [1.12, 0.0, -1.04], "band_gap_eV": [1.413, 1.285, 1.158], "charge_-1": {"change_in_formation_energy_meV": [-92, 0, 86], "mean_distance_from_Be_to_its_4_nearest_As_Å": [2.277, 2.293, 2.308]}}, "biaxial_strain_on_(0 0 1)": {"strain_%": [-2.0, -1.0, 0.0, 1.0, 2.0], "stress_GPa": [-2.67, -1.29, 0.0, 1.2, 2.32], "volume_change_per_unit_strain": 1.15, "band_gap_eV": [1.392, 1.342, 1.285, 1.114, 0.947], "rise_of_the_valence_top_beyond_its_mean_slope_meV": [82, 39, 0, 72, 141], "what_spin–orbit_coupling_would_add_to_that_rise_meV": [1, 1, 0, -29, -48], "charge_-1": {"change_in_formation_energy_meV": [-225, -109, 0, -4, -8], "mean_distance_from_Be_to_its_4_nearest_As_Å": [2.27, 2.281, 2.293, 2.304, 2.316]}}, "uniaxial_stress_along_[1 1 0]": {"strain_%": [-1.0, 0.0, 1.0], "stress_GPa": [-1.25, 0.0, 1.19], "volume_change_per_unit_strain": 0.56, "band_gap_eV": [1.27, 1.285, 1.2], "rise_of_the_valence_top_beyond_its_mean_slope_meV": [59, 0, 34], "what_spin–orbit_coupling_would_add_to_that_rise_meV": [-24, 0, -7], "charge_-1": {"change_in_formation_energy_meV": [-94, 0, -1], "mean_distance_from_Be_to_its_4_nearest_As_Å": [2.287, 2.293, 2.298]}}}, "run_times": ["HSE06 relaxation and search for lower states of the perfect supercell, in the DFT code (256 atoms): 90 s on one H200.", "HSE06 relaxation and search for lower states, in the DFT code (256 atoms): 100 s on one H100.", "HSE06 relaxations and searches for lower states under strain of the perfect supercell, in the DFT code, 3 runs (256 atoms): 169 to 311 s each on one H200.", "HSE06 relaxations and searches for lower states under strain, in the DFT code (256 atoms): 717 s on one H100.", "DD-r²SCAN relaxation and search for lower states of the perfect supercell, in the DFT code (256 atoms): 122 s on one H200.", "DD-r²SCAN relaxation and search for lower states, in the DFT code (256 atoms): 141 s on one H100.", "r²SCAN relaxation and search for lower states of the perfect supercell, in the DFT code (256 atoms): 281 s on 32 vCPUs (AMD EPYC).", "r²SCAN relaxation and search for lower states, in the DFT code (256 atoms): 552 s on 32 vCPUs (Intel Xeon 6975P-C)."]}